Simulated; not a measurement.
{"film": "amorphous In–Ga–Zn oxide (In:Ga:Zn = 1:3:6)", "defect": "an oxygen vacancy", "series": "Oxygen vacancies in amorphous In–Ga–Zn oxide (In:Ga:Zn = 1:3:6), from site to site", "method": "Plane-wave PAW DFT in our DFT code, at the one k-point (¼, ¼, ¼) and at the film's own fixed lattice. r²SCAN found the structures, with the middle of a smooth cutoff at 330 eV in the searches and then at 540 eV. HSE06, DD-PBE0 and HISS are single points at those structures, at 510 eV. DD-PBE0 has 1/ε∞ = 0.288 of exact exchange, by the film's calculated ε∞, and HISS is a double range-separated hybrid. An even number of electrons was relaxed without spin, and then tested for a lower magnetic state in r²SCAN, but in the hybrids only at saddles with a narrow gap. \"HSE06, relaxed\" is no single point, but has each structure converged again in HSE06. At each charge DFT relaxed starting structures about the site, and for a full shell that stayed there a learned potential proposed more. The lowest form at the site was taken, which needn't be the lowest in the cell. Where hops were searched, it then settled, step by step, into any lower minimum that it reaches with its electrons kept, either over less than 0.2 eV or, if that minimum is no hop away, by a way no higher than its lowest hop. Values are for the settled form unless they say otherwise. A vacancy lies at that O site of the perfect film which is left over when all O are matched to those by the least movement, so it can move while trapped electrons stay on some of the same metals. An ionised one often settles at another site, and its main level then includes that move. Annealing, which wasn't done, would let an ionised one find lower sites and the glass close up further about it, and so raise its levels. A hop moves an O or H by over 1.5 Å to another site, or changes what an H is bonded to. It keeps any trapped electrons at every minimum and saddle on its way, and in r²SCAN has a barrier back of at least 0.15 eV. Its barrier is r²SCAN's highest saddle over the start, with no zero-point energy or correction for images. Where it has several, those within 0.1 eV of that one were tested too, and some lower ones, as where its prefactor is large. Its rate adds the waiting time over any of them that lengthens the wait by a quarter or more in some method. An untested one may still be the slowest. A rate is along that one way, and counts no time in any minimum but the start. A hop's end may fall further. A single hop may be undone, so these aren't the activation energies of diffusion. Climbing-image nudged elastic bands (NEBs) ran towards the likeliest neighbouring minima. A saddle was sought at each hump, and any that converged was relaxed down both sides, until saddles, or NEBs with no hump, joined the two ends, or a few rounds had run. The lowest hops found are given, with each sort of end in turn. Rates are from harmonic transition-state theory with quantum modes and no thermal expansion, times Skodje and Truhlar's tunnelling factor for a parabolic barrier. A prefactor is one saddle's rate divided by exp(−barrier/kT), so it includes the zero-point energy, which the barrier leaves out. Every method's rate has r²SCAN's prefactor, in which any other mode within 15 cm⁻¹ of zero counts as 15. The modes are the whole cell's, at the lower cutoff. Structures and charges are r²SCAN's. In, Ga and Zn count as bonded to O within 2.65, 2.35 and 2.5 Å, and to H within 2.45, 2.2 and 2.25. A bond to O is broken or made if it passes that by 0.15 Å on both sides. Coordinates are in Å from the O, the vacant site, the H or the middle of two H.", "film's_making": "The film is modelled by 8 cubic, periodic and stoichiometric cells of 154 atoms, with no surface and no hydrogen of their own. A learned potential cooled each from a melt, at 10 K/ps from 1,900 to 700 K, at no pressure. r²SCAN relaxed the cells to zero pressure, though a cube keeps a shear stress of about 1 GPa, and aged them: it put a vacancy (neutral, and +2) or a proton at each O, or a hydride beside each metal atom, relaxed, undid that and relaxed again, and kept any form that was over 0.04 eV lower with no O–O or metal–metal bond. A wider search can still find lower ones. A sputtered or ALD film isn't made so, and its structure may differ.", "known_errors": "At 34 sites r²SCAN's search was repeated with twice the effort and another seed. Of their 50 lowest barriers, 37 stayed within 0.05 eV. The rest moved by a median of 24%, and three several-fold, mostly as the defect began in another form. At the full cutoff and with opposite finite differences, 12 hops' r²SCAN prefactors moved by 0.08 of a decade (root mean square; 20%), but the harmonic approximation itself wasn't tested. Converged again in cells eight times as large, in r²SCAN at the lower cutoff, 61 barriers moved by 0.10 eV (root mean square; 12% of their mean), and most where the defect rearranges the film widely. Nine more had saddles whose filled level lay over r²SCAN's conduction edge or within 0.3 eV of it, and at least four of those ionised. Even with their electrons kept at the defect, the nine fell by 25% on average (17% in HSE06 at those structures), and two by over 75%. At the same structures, 31 r²SCAN barriers differed in VASP by 0.05 eV (root mean square; 6%). Against the RPA at the same structures, 36 barriers of defects with H were on average 12% lower in r²SCAN, and 7 to 8% in HSE06 and DD-PBE0, while HISS's scattered by 12%. For 24 of bare vacancies, the root mean square difference was 5% in HSE06 and DD-PBE0, 10% in r²SCAN and 14% in HISS. ", "lab_check": "We found no measured barrier or rate that is known to be this defect's, so these values are unchecked. Models of films' anneals and transistors' drift that were built on like calculations have missed their tests against measurements.", "cell": {"atoms": "In7 Ga21 Zn42 O84", "side_Å": 12.36, "film's_density_g/cm³": 5.44}, "site": "cell 5, site 107 (Ga2Zn), an O that was chosen at random, apart from its cell's others", "charges": [{"charge": "+2", "start": {"vacant_O_site_in_the_perfect_film": {"its_metals_(and_how_many_O_each_has)": "Ga at 1.83 Å (4 O), Ga at 1.85 Å (4 O), Zn at 2.36 Å (5 O)", "Bader_charge_e": -1.29, "electron's_potential_energy_over_the_mean_at_O_eV": 0.32}}, "search": "12 relaxations at neighbouring places, 40 NEBs and 38 saddles", "hops": [{"hop": "the vacancy moves", "saddles_on_the_way": 3, "at_the_highest": "a rearrangement on the way", "film's_change": {"furthest_move": "O by 2.22 Å", "move_over_0.5_Å": "4 O, 1 Ga and 2 Zn", "bonds_broken": "1 Ga–O and 4 Zn–O", "bonds_made": "1 Ga–O and 4 Zn–O"}, "saddle": {"its_unstable_mode_moves_most": "Ga", "moving_O's_metals": "Ga at 1.78 Å (4 O), Zn at 1.90 Å (4 O)", "atoms_within_3.5_Å_of_the_moving_O_xyz": "O 0.00 0.00 0.00; Ga -1.30 1.00 -0.69; Zn 0.27 -0.22 1.87; O 1.85 -1.34 1.65; Ga 1.42 -0.81 -2.33; Zn 2.88 -0.11 0.52; O -2.08 1.98 0.80; O -0.57 2.42 -1.71; O 2.50 1.74 0.11; O -0.07 -1.72 -2.69; O -2.86 0.35 -1.46; O -0.67 -2.87 1.40; O 2.93 -0.98 -1.32; O 1.12 1.59 2.79", "imaginary_wavenumber_cm⁻¹": 112}, "end": {"metals_about_the_emptied_site": "Zn4"}, "end_over_the_start_eV": {"r²SCAN": -0.04, "HSE06": 0.01, "DD-PBE0": 0.05, "HISS": 0.12, "HSE06, relaxed": -0.01}, "barrier_eV": {"r²SCAN": 0.83, "HSE06": 0.93, "DD-PBE0": 0.99, "HISS": 1.13, "HSE06, relaxed": 0.93}, "barrier's_range_across_methods": {"eV": 0.3, "percent_of_their_mean": 31}, "zero-point_change_eV": -0.08, "other_saddles_that_slow_it": [{"over_r²SCAN's_highest_eV": {"r²SCAN": -0.08, "HSE06": -0.14, "DD-PBE0": -0.17, "HISS": -0.24}, "imaginary_wavenumber_cm⁻¹": 78, "zero-point_change_eV": -0.04, "prefactor_THz": {"100 °C": 16.0, "250 °C": 14.0, "400 °C": 13.0}}], "rates": {"100 °C": {"prefactor_THz": 68.0, "log10_of_the_rate_per_second": {"r²SCAN": 2.5, "HSE06": 1.3, "DD-PBE0": 0.4, "HISS": -1.4, "HSE06, relaxed": 1.3}, "range_in_decades": 4.0}, "250 °C": {"prefactor_THz": 51.0, "log10_of_the_rate_per_second": {"r²SCAN": 5.5, "HSE06": 4.7, "DD-PBE0": 4.1, "HISS": 2.8, "HSE06, relaxed": 4.7}, "range_in_decades": 2.7}, "400 °C": {"prefactor_THz": 45.0, "log10_of_the_rate_per_second": {"r²SCAN": 7.2, "HSE06": 6.6, "DD-PBE0": 6.2, "HISS": 5.2, "HSE06, relaxed": 6.6}, "range_in_decades": 2.0}}, "notes": ["Its rates count the other saddle given too, while the barrier and the prefactor beside them are those of r²SCAN's highest alone. A height over it is from single points at both saddles, as the search left them, with spin tested only at a narrow gap. Relaxed HSE06 takes HSE06's."]}, {"hop": "the vacancy moves", "saddles_on_the_way": 3, "at_the_highest": "a rearrangement on the way", "film's_change": {"furthest_move": "O by 1.83 Å", "move_over_0.5_Å": "7 O, 4 Zn and 3 Ga", "bonds_broken": "1 In–O, 2 Ga–O and 6 Zn–O", "bonds_made": "2 Ga–O and 6 Zn–O"}, "saddle": {"its_unstable_mode_moves_most": "Ga", "moving_O's_metals": "Zn at 1.92 Å (4 O), Zn at 1.97 Å (4 O), In at 2.19 Å (6 O)", "atoms_within_3.5_Å_of_the_moving_O_xyz": "O 0.00 0.00 0.00; Zn -0.96 0.93 1.38; Zn 1.71 0.96 -0.05; In 0.22 -2.17 0.28; Ga 0.22 0.26 -2.62; O 1.91 0.02 -1.97; O -1.86 -2.04 0.76; O 1.05 2.72 -0.59; Zn 1.88 -0.70 2.45; O 3.03 0.23 1.13; O 0.16 2.48 2.17; O 0.49 -2.20 2.42; O 0.43 -2.73 -1.84; O 2.42 -2.38 -0.02; O -1.20 -0.70 -3.15; O -1.35 0.03 3.20", "imaginary_wavenumber_cm⁻¹": 107}, "end": {"metals_about_the_emptied_site": "InZn3"}, "end_over_the_start_eV": {"r²SCAN": 0.89, "HSE06": 0.86, "DD-PBE0": 0.85, "HISS": 0.76, "HSE06, relaxed": 0.85}, "barrier_eV": {"r²SCAN": 1.17, "HSE06": 1.18, "DD-PBE0": 1.18, "HISS": 1.11, "HSE06, relaxed": 1.19}, "barrier's_range_across_methods": {"eV": 0.08, "percent_of_their_mean": 7}, "zero-point_change_eV": 0.06, "other_saddles_that_slow_it": [{"over_r²SCAN's_highest_eV": {"r²SCAN": -0.07, "HSE06": -0.07, "DD-PBE0": -0.05, "HISS": 0.02}, "imaginary_wavenumber_cm⁻¹": 69, "zero-point_change_eV": 0.02, "prefactor_THz": {"100 °C": 0.21, "250 °C": 0.23, "400 °C": 0.24}}], "rates": {"100 °C": {"prefactor_THz": 0.036, "log10_of_the_rate_per_second": {"r²SCAN": -5.3, "HSE06": -5.4, "DD-PBE0": -5.4, "HISS": -4.6, "HSE06, relaxed": -5.5}, "range_in_decades": 0.9}, "250 °C": {"prefactor_THz": 0.048, "log10_of_the_rate_per_second": {"r²SCAN": -0.6, "HSE06": -0.7, "DD-PBE0": -0.7, "HISS": -0.1, "HSE06, relaxed": -0.8}, "range_in_decades": 0.6}, "400 °C": {"prefactor_THz": 0.054, "log10_of_the_rate_per_second": {"r²SCAN": 1.9, "HSE06": 1.8, "DD-PBE0": 1.8, "HISS": 2.3, "HSE06, relaxed": 1.8}, "range_in_decades": 0.5}}, "notes": ["Its rates count the other saddle given too, while the barrier and the prefactor beside them are those of r²SCAN's highest alone. A height over it is from single points at both saddles, as the search left them, with spin tested only at a narrow gap. Relaxed HSE06 takes HSE06's."]}, {"hop": "the vacancy moves", "saddles_on_the_way": 4, "film's_change": {"furthest_move": "Zn by 2.52 Å", "move_over_0.5_Å": "5 Zn, 11 O, 4 Ga and 1 In", "bonds_broken": "1 In–O, 2 Ga–O and 8 Zn–O", "bonds_made": "3 Ga–O and 9 Zn–O"}, "saddle": {"its_unstable_mode_moves_most": "O", "moving_O's_metals": "Ga at 1.84 Å (4 O), Zn at 1.95 Å (4 O), Zn at 2.16 Å (5 O)", "atoms_within_3.5_Å_of_the_moving_O_xyz": "O 0.00 0.00 0.00; Ga 0.36 -1.65 0.72; Zn 1.58 1.07 0.36; Zn -1.02 1.01 -1.63; O -1.68 1.96 0.09; Ga -2.50 0.53 0.82; O -0.76 -2.70 -0.28; O 1.89 0.76 2.26; O -2.04 -0.69 -2.15; O 2.22 -1.95 0.85; O 0.33 -1.92 2.63; O 0.15 2.62 -2.10; Ga -1.55 -2.45 -1.90", "imaginary_wavenumber_cm⁻¹": 111}, "end": {"metals_about_the_emptied_site": "GaZn3"}, "end_over_the_start_eV": {"r²SCAN": 1.22, "HSE06": 1.24, "DD-PBE0": 1.26, "HISS": 1.27, "HSE06, relaxed": 1.24}, "barrier_eV": {"r²SCAN": 1.71, "HSE06": 1.81, "DD-PBE0": 1.85, "HISS": 1.93, "HSE06, relaxed": 1.74}, "barrier's_range_across_methods": {"eV": 0.21, "percent_of_their_mean": 12}, "zero-point_change_eV": -0.02, "rates": {"100 °C": {"prefactor_THz": 12.0, "log10_of_the_rate_per_second": {"r²SCAN": -10.1, "HSE06": -11.4, "DD-PBE0": -11.9, "HISS": -12.9, "HSE06, relaxed": -10.4}, "range_in_decades": 2.9}, "250 °C": {"prefactor_THz": 12.0, "log10_of_the_rate_per_second": {"r²SCAN": -3.4, "HSE06": -4.4, "DD-PBE0": -4.7, "HISS": -5.5, "HSE06, relaxed": -3.7}, "range_in_decades": 2.0}, "400 °C": {"prefactor_THz": 12.0, "log10_of_the_rate_per_second": {"r²SCAN": 0.2, "HSE06": -0.5, "DD-PBE0": -0.8, "HISS": -1.3, "HSE06, relaxed": 0.0}, "range_in_decades": 1.6}}}]}, {"charge": "0", "start": {"vacant_O_site_in_the_perfect_film": {"its_metals_(and_how_many_O_each_has)": "Ga at 1.83 Å (4 O), Ga at 1.85 Å (4 O), Zn at 2.36 Å (5 O)", "Bader_charge_e": -1.29, "electron's_potential_energy_over_the_mean_at_O_eV": 0.32}, "trapped_electrons": {"of_the_highest_filled_level": "Ga with 3 O has 17% (and gains 0.66 e), Ga with 3 O has 16% (and gains 0.54 e)", "closest_of_those_metals": "Ga–Ga at 2.37 Å, against 3.05 in the perfect film"}}, "search": "13 relaxations at neighbouring places, 28 NEBs and 32 saddles", "ionising": "It can give electrons to the conduction band. In r²SCAN the lowest such way found has its top 0.96 eV over the start. That is only an upper bound, and has no rate, since the band lies well over its true edge at this k-point. That way is lower than any hop that was found at this charge, so in r²SCAN it would probably ionise first.", "hops": [{"hop": "the vacancy moves", "saddles_on_the_way": 3, "film's_change": {"furthest_move": "O by 3.45 Å", "move_over_0.5_Å": "5 O, 1 Zn and 2 Ga", "bonds_broken": "3 In–O, 3 Ga–O and 3 Zn–O", "bonds_made": "3 Ga–O and 6 Zn–O"}, "saddle": {"its_unstable_mode_moves_most": "O", "moving_O's_metals": "Ga at 1.87 Å (4 O), Zn at 2.15 Å (5 O), In at 2.45 Å (6 O)", "atoms_within_3.5_Å_of_the_moving_O_xyz": "O 0.00 0.00 0.00; Ga 0.78 0.57 -1.60; Zn 0.20 0.97 1.91; In 1.36 -1.87 0.82; O 1.90 -0.03 1.70; Ga -1.49 2.24 -1.00; O 0.07 -0.59 -2.86; O 2.77 0.26 -1.34; O 1.49 -2.55 -1.29; Zn 2.98 1.12 0.52; Zn -0.08 -2.47 -2.47", "imaginary_wavenumber_cm⁻¹": 214}, "end": {"trapped_electrons": {"of_the_highest_filled_level": "Ga with 3 O has 21% (and gains 0.80 e), In with 4 O has 10% (and gains 0.35 e)", "closest_of_those_metals": "Ga–In at 2.75 Å, against 3.23 in the perfect film"}, "metals_about_the_emptied_site": "In2Ga"}, "end_over_the_start_eV": {"r²SCAN": -0.02, "HSE06": -0.06, "DD-PBE0": -0.04, "HISS": 0.07, "HSE06, relaxed": -0.05}, "barrier_eV": {"r²SCAN": 3.27, "HSE06": 3.64, "DD-PBE0": 3.88, "HISS": 4.46, "HSE06, relaxed": 3.65}, "barrier's_range_across_methods": {"eV": 1.19, "percent_of_their_mean": 31}, "zero-point_change_eV": -0.16, "rates": {"100 °C": {"prefactor_THz": 130000.0, "log10_of_the_rate_per_second": {"DD-PBE0": -35.3}}, "250 °C": {"prefactor_THz": 72000.0, "log10_of_the_rate_per_second": {"DD-PBE0": -20.5}}, "400 °C": {"prefactor_THz": 56000.0, "log10_of_the_rate_per_second": {"DD-PBE0": -12.3}}}, "notes": ["At the saddle, in r²SCAN, HSE06, HISS and relaxed HSE06, the highest filled level lies over the conduction edge or within 0.3 eV of it, so in a larger cell the band may take its electrons.", "At the saddle, in HISS, two electrons are unpaired, though the structure was found without spin.", "At the saddle, the program warns of gap_may_close in HISS.", "Its prefactor is unusually large, as the modes are much softer at the saddle. The harmonic rate may be too high, or another of its saddles may limit it."]}]}], "note_on_the_runs": "A run of rough relaxations has up to four, with the time of all and the steps of the longest.", "run_times": ["rough r²SCAN relaxations of a search, in our DFT code, 7 runs (153 atoms): 47 to 507 s each on 8 vCPUs (AMD EPYC).", "rough r²SCAN bands, with their saddles and descents, in our DFT code, 68 runs (153 atoms): 101 to 2,043 s each on 8 vCPUs (AMD EPYC).", "r²SCAN saddle search and single point, in our DFT code, 6 runs (153 atoms): 148 to 725 s each on 8 vCPUs (AMD EPYC, Intel Xeon).", "single points in HSE06, DD-PBE0, HISS, with the search for lower states, in our DFT code, 6 runs (153 atoms): 33 to 46 s each on one H200.", "HSE06 saddle search and single point, in our DFT code, 3 runs (153 atoms): 20 to 36 s each on one H200.", "r²SCAN relaxation and single point, in our DFT code, 4 runs (153 atoms): 113 to 312 s each on 8 vCPUs (AMD EPYC, Intel Xeon).", "HSE06 relaxation and single point, in our DFT code, 3 runs (153 atoms): 17 to 19 s each on one H200.", "the whole cell's rough r²SCAN force constants, by finite differences, in our DFT code, 5 runs (153 atoms): 128 to 173 s each on one H200.", "single points in HSE06, DD-PBE0, HISS, with the search for lower states, in our DFT code, 2 runs (153 atoms): 44 to 184 s each on one H100.", "HSE06 saddle search and single point, in our DFT code (153 atoms): 33 s on one H100.", "HSE06 relaxation and single point, in our DFT code (153 atoms): 26 s on one H100.", "the whole cell's rough r²SCAN force constants, by finite differences, in our DFT code, 3 runs (153 atoms): 136 to 207 s each on one H100.", "single points in r²SCAN, HSE06, DD-PBE0, HISS, with the search for lower states, in our DFT code, 4 runs (153 atoms): 37 to 43 s each on one H100."]}